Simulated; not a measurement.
{"formula": "Fr2LiAcBr6", "space_group": "Fm-3m", "property": "orbital make-up of the electronic states", "method": {"name": "r²SCAN+rVV10, with Löwdin's projections of the states", "program": "our DFT code", "known_error": "In our tests on 61 crystals, our DFT code and VASP agreed within 0.05 eV on a centre and 1 point on a share nine times in ten, but another choice of orbitals often changes a share by 10 to 60% of itself, and typically moves a centre by 0.1 eV, or by 0.3 for an early metal's d and 0.7 for a metal's p."}, "notes": ["Our DFT code projects the states on free atoms' orbitals, made orthogonal by Löwdin's method, and our own script averages over energy, so counts and shares are approximate.", "A shell's centre is the mean energy of the middle 80% of its filled states, over all its element's atoms, and its marks are the means around their 10% and 90% points. Its count includes its share of the bonds, so a formally empty shell has one too.", "Energies are from the valence-band top, and states are counted down to −12 eV, or −17 for Ac 6d and Br 4p. A shell may have gaps between its marks, so its centre is a mean and needn't be a level. Weight in a distant band can pull a mark far out, and the centre too.", "The shares of the highest filled and the lowest empty state are means over any states that are degenerate with them. Those within 0.3 eV can differ, since a flatter band nearby can outweigh that state.", "The d shell of Ac is wide enough to take in part of the neighbours' states, so its weight in the filled states can be too high.", "The f shell of Ac is empty in the free atom, so its count is mixed in from other states, and its weight in the filled states depends much on the projection.", "These states are calculated without spin–orbit coupling, which would split Br 4p.", "The remaining notes are on the crystal's structure and ground state.", "Nearly all the compounds of Fr from which the hull is built are copies of like elements' compounds, so a missing competing phase is likelier than usual.", "The gap of a halide in r²SCAN+rVV10 is typically 25 to 35% too narrow, by our tests."], "caution": "Some of these results are doubtful; see the notes after them.", "values": {"filled_shells": {"Ac 6d": {"electrons_per_atom": 1.8, "centre_eV": null, "lower_mark_eV": null, "upper_mark_eV": -0.8}, "Ac 5f": {"electrons_per_atom": 0.5, "centre_eV": -0.73, "lower_mark_eV": -2.2, "upper_mark_eV": -0.3}, "Br 4p": {"electrons_per_atom": 5.5, "centre_eV": -0.98, "lower_mark_eV": -2.1, "upper_mark_eV": -0.3}}, "shares_within_0.3_eV_of_the_valence_band_top_percent": {"Br 4p": 98, "Ac 5f": 1, "the rest": 1}, "shares_within_0.3_eV_of_the_conduction_band_bottom_percent": {"Ac 6d": 9, "Br 4p": 3, "the rest": 88}, "shares_of_the_highest_filled_state_percent": {"Br 4p": 100}, "shares_of_the_lowest_empty_state_percent": {"Br 4p": 1, "the rest": 99}}, "structure": {"cell": {"a": 11.39}, "sites": [["Fr", "8c", 0.25, 0.25, 0.25], ["Li", "4a", 0, 0, 0], ["Ac", "4b", 0.5, 0.5, 0.5], ["Br", "24e", 0.2374, 0, 0]], "relaxed_in": "r²SCAN+rVV10", "starting_structure": "a guess, made by putting other elements into another crystal's structure, with its cell estimated from like compounds, by learned potentials and a fit to DFT's volumes"}, "ground_state": {"method": "r²SCAN+rVV10", "program": "our DFT code", "energy_above_hull_meV_per_atom": 26, "magnetic_order": "none"}, "notes_on_the_results": {"notes": ["Part of Ac 6d lies far down, among the s bands, which pull its lower mark down to −13.2 eV, and can pull its centre too, which comes out at −3.30 eV, so neither is given as a value.", "The rest of the states lies in shells that aren't named, such as most elements' outer s, or in no orbital, as between the atoms. At the conduction-band bottom it is so large that the named shells are a poor description. Most metals' empty p shells aren't projected on, so their neighbours' counts and shares take in part of that weight."]}, "run_times": {"this_property": ["Our DFT code, r²SCAN+rVV10 single point with density of states (10 atoms, 4×4×4 k-mesh, 9×9×9 k-mesh for the density of states): 17 s on 16 vCPUs (Intel Xeon)."]}}